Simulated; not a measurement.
{"material": "Pnma La₂S₃(101) on I4/mmm Bi₂O₂Te(103)", "family": "junctions of semiconductors and insulators", "design": {"substrate": "Bi2O2Te", "film": "La2S3", "fit": 1}, "method": "Our DFT code. r²SCAN+rVV10 with PAW at 480 eV and a dipole correction, on two stoichiometric slabs that meet at one interface, in vacuum. A metal's slab is about 12 Å thick, and another's about 18 to 22 Å, or less in the densest crystals. The learned potential PET-MAD, with D3, thins the strained film, relaxes each slab's far face, and searches the placings of a few stored endings. It moves a magnetic metal, and some other magnets, only as a whole, and those thin as a usual metal does. For up to three pairs of endings, DFT then relaxes up to 6 Å on each side of the interface, with the rest of the film rigid, and the same atoms of each slab alone. The values are those of the pair with the highest work of separation less the cost of its two cuts, which is the potential's less what the bare slabs gain in DFT. Band edges are the unstrained bulk crystals' in HSE06, plus spin–orbit shifts from r²SCAN in VASP where an element is as heavy as Cu (in a magnet, only with Se, Br, Te or I). They are lined up by the atoms' potentials in each slab's middle, and followed to the interface along any field there. Where a metal's carriers enter r²SCAN's own bands, they are read just behind the relaxed atoms. The crystals were relaxed once beforehand in VASP's r²SCAN+rVV10, and PET-MAD ranked their faces.", "check_against_measurements": {"summary": "The valence offsets were compared with published measurements on 103 pairs, whatever face was measured, and the conduction offsets on 40, many of them derived from measured gaps. They were 0.91 and 0.93 eV off (root mean square). Half of the valence offsets were within 0.38 eV, but 19 missed by over 1 eV, and the worst by 3.9 eV. Sorted afterwards, those with a face that is said to be made neutral by a partly filled plane, or with a warning of a field, did no better than predicting no change, and those with a gap of over 6 eV were about 1.2 eV off. The work and the dipole are unchecked. About a fifth of the library was added after this comparison: most of its magnets, ordered alloys and semimetals, every crystal of over 24 atoms, and those with Pr, Nd or a noble gas.", "properties": {"valence offset": {"bar": "missed, with a mean error in a change of 0.92 eV, against a bar of 0.35 and 1.76 for predicting no change", "least_change_taken_as_resolved": "0.95 eV"}, "conduction offset": {"bar": "missed, with a mean error in a change of 0.70 eV, against a bar of 0.35 and 1.42 for predicting no change", "least_change_taken_as_resolved": "0.95 eV"}}}, "known_limit": "Our DFT code often warns that a k-mesh, which is shifted off Γ, lacks the crystal's symmetry. For 107 bulk crystals with that warning, the HSE06 gaps were within 0.1 eV of VASP's. Its effect on the slabs is untested.", "no_result": "The band edges of bulk La₂S₃ couldn't be calculated, so no DFT was run on the interface. The electrons did not reach self-consistency.", "run_times": ["r²SCAN+rVV10 potentials and edges of a bulk crystal in our DFT code, 2 runs (5 to 20 atoms): 5 to 9 s each on 16 vCPUs (AMD EPYC, Intel Xeon).", "HSE06 band edges of a bulk crystal in our DFT code (5 atoms): 6 s on 16 vCPUs (AMD EPYC).", "HSE06 band edges of a bulk crystal in our DFT code (20 atoms): 6 s on 60 vCPUs (AMD EPYC).", "structure search with the learned potential PET-MAD and D3 (160 atoms): 316 s on 16 vCPUs (AMD EPYC)."]}